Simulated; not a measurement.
{"formula": "NiAlCr4S8", "space_group": "F-43m", "property": "surface energy and band edges", "of": {"face": "(1 0 0)", "terminations": ["Ni, with Cr2S4 at 1.21 Å beneath it as cut", "Cr2S4, with Al at 1.22 Å beneath it as cut"]}, "method": {"name": "r²SCAN on a slab", "program": "dft"}, "notes": ["The cut breaks 8.0 Cr–S (2.43 Å) and 4.0 Ni–S (2.23 Å) bonds per nm², for the two new faces together.", "The slab's two sides differ, so its energy and stress are their means, and any pair of numbers is in the order of the terminations.", "The slab is bare and stoichiometric. A learned potential (PET-OMat) chose its cut.", "The remaining notes are on the crystal's structure and ground state.", "r²SCAN's large moments can open a gap in a chalcogenide or pnictide of Fe, Co or Ni that is really a metal, as FeSe is, though a real gap may also be over twice as wide.", "r²SCAN can choose the wrong magnetic order, or give one to a crystal that really has none."], "caution": "Some of these results are doubtful; see the notes after them.", "values": {"mean_surface_energy_J_per_m2": null, "ionisation_energy_eV": null, "electron_affinity_eV": null}, "structure": {"cell": {"a": 9.886}, "sites": [["Ni", "4a", 0, 0, 0], ["Al", "4c", 0.25, 0.25, 0.25], ["Cr", "16e", 0.6303, 0.6303, 0.6303], ["S", "16e", 0.3828, 0.3828, 0.3828], ["S", "16e", 0.8699, 0.8699, 0.8699]], "relaxed_in": "r²SCAN", "starting_structure": "a guess, made by putting other elements into another crystal's structure, and relaxing or resizing it with learned potentials", "slab": {"atoms": 84, "thickness_A": 29.1, "surface_cell": {"a": 7.06, "b": 7.06, "gamma": 90.0}}}, "ground_state": {"method": "r²SCAN", "program": "dft", "energy_above_hull_meV_per_atom": 0, "magnetic_order": "antiferromagnetic"}, "notes_on_the_results": {"notes": ["As cut, the slab has an electric field inside, from a polar cut or from charge that passes between its sides, and it wasn't relaxed. Another termination of this face needn't have one. Such a field tilts a slab's levels, and makes its energy depend on its thickness. So its figures are unreliable, and none is given as a value.", "The remaining notes are on the crystal's structure and ground state.", "In its magnetic order, a distortion strains the crystal by up to 1.9% and shifts atoms by up to 0.08 Å, which is averaged out in the structure that is given."], "on_the_method": {"known_error": "None applies, since it gives no value."}}, "run_times": {"this_property": ["The learned potential PET-OMat, first guess at the structure, which DFT may not use (28 atoms): 7 s on 4 vCPUs (Intel Xeon).", "The learned potential PET-OMat, screening and relaxations of candidate slabs, 8 runs: from 8 s (at most 96 atoms) to 6.8 min (at most 200 atoms, 3 faces) on 16 vCPUs, summing to 21 min.", "r²SCAN single point, 30 runs (spin-polarised): from 15 s (28 atoms, 4×4×4 k-mesh) to 13 min (112 atoms, 24 k-points, cell with vacuum) on 16 vCPUs, summing to 2.1 h.", "r²SCAN single point, 2 runs (168 atoms, spin-polarised, cell with vacuum): 10 min (20 k-points) and 18 min (24 k-points) on 32 vCPUs (Intel Xeon).", "r²SCAN relaxation in a fixed cell, 10 runs (spin-polarised, cell with vacuum): from 51 s (56 atoms, 8 k-points, 6 steps) to 19 min (84 atoms, 24 k-points, 6 steps) on 16 vCPUs, summing to 89 min.", "r²SCAN relaxation in a fixed cell, 3 runs (spin-polarised, cell with vacuum, 5 steps): from 8.4 min (112 atoms, 12 k-points) to 14 min (168 atoms, 12 k-points) on 32 vCPUs (Intel Xeon), summing to 35 min.", "r²SCAN single point with band energies, 4 runs (spin-polarised): from 11 s (28 atoms, 48 k-points, bands at 1 k-point) to 17 min (168 atoms, 6 k-points, bands at 14 k-points, cell with vacuum) on 16 vCPUs, summing to 32 min.", "r²SCAN single point with band energies (28 atoms, 3×3×3 k-mesh, bands at 1 k-point, spin-polarised): 39 s on 4 vCPUs (Intel Xeon).", "r²SCAN single point with band energies (168 atoms, 24 k-points, bands at 14 k-points, spin-polarised, cell with vacuum): 25 min on 32 vCPUs (Intel Xeon).", "HSE06 single point with band energies (28 atoms, 3×3×3 k-mesh, bands at 6 k-points, spin-polarised): 57 s on 16 vCPUs (AMD EPYC).", "HSE06 single point, 3 runs (56 atoms, 6 k-points, spin-polarised, cell with vacuum): 8.5 to 16 min each on 16 vCPUs (Intel Xeon), summing to 34 min.", "HSE06 single point, 2 runs (112 atoms, spin-polarised, cell with vacuum): 24 min (4 k-points) and 32 min (6 k-points) on 32 vCPUs (Intel Xeon).", "Together these used 157 vCPU-hours.", "These runs were for 7 cuts of its faces together."]}}